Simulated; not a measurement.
{"property": "local vibrational modes of a defect", "host": "zinc-blende GaAs", "formula": "GaAs", "defect": "Be on a site of Ga paired with N on a site of As", "symbol": "Be_Ga–N_As", "charge": "-1", "space_group_of_the_host": "F-43m", "series": ["Local modes of N on a site of As paired with another defect, in zinc-blende GaAs", "Local modes of Be_Ga–N_As in zinc-blende GaAs, by charge", "Local modes of Be_Ga–N_As(-1) across hosts"], "method": "Every value is calculated by DFT, and not measured, in the plane-wave PAW program VASP 6.6.1, and is in the meta-GGA r²SCAN unless it's under another method's name. The cell has 64 sites, on the lattice of r²SCAN in our DFT code, with a shifted 2×2×2 k-mesh, a cutoff of 500 eV and the PAW files As_GW, Be, Ga_d_GW and N_GW_new. Its charge has a uniform background, and its forces no correction for that. Each run began with a rough one in PBEsol, from neutral atoms, whose mismatch in charge can set off a BRMIX warning there. The form and spin that it starts from were the lowest at this charge in HSE06, in a search of many sites, shapes and spins in our DFT code, on an earlier build, in which this charge is stable for some Fermi levels. That leaves out states whose carrier spreads into the host's bands. Such a search misses a lower form in about 4% of cases. r²SCAN relaxed that start, and moved each light atom (Be#2 and N#1) by ±0.02 Å along three axes. The other force constants began as the perfect supercell's in r²SCAN, with guessed springs for new bonds. Those that a local mode needs were then calculated, by further moves along it, until at least 95% of it lay along calculated moves. That analysis is by our own code. To compare methods, r²SCAN, the screened hybrid HSE06 and the GGAs PBEsol and RPBE were each set to relax the defect in a cell of 64 sites with one k-point, and to move it there along the highest of those modes, up to three (only the highest of a degenerate set), allowing for a small change in their shape. All keep that one lattice. Each method's own would change its values. There is no dispersion term, spin–orbit coupling, temperature or zero-point expansion of the lattice.", "lab_check": "For modes of heavier atoms, r²SCAN passed a check against 45 measured lines in semiconductors, with none in an oxide. It found no mode for one. Its harmonic values of the rest were 2.0% off on average and 9% at worst, and its changes between defects in one host were 8% off, with the right sign in 269 of the 270 that were over 3%. HSE06 was about 2% off, and PBEsol and RPBE 3 to 4% too low. Over both H and heavier atoms, 45 isotope shifts were 4.6% off. Most of the measured lines were read in abstracts, reviews and tables, and no mode in a gap of the host's bands was among them.", "known_error": "No larger cell was tried in this host. In silicon, a cell of this size with this k-mesh mostly gave wavenumbers up to 3% lower than one of 216 sites, and another structure for H beside Pt or Ag. Harder PAW files at 950 eV changed 115 defects' modes by 0.5% on average and 7% at most. Moving every atom changed three defects' by at most 0.2%. A mode near a band's edge can count as local in one cell and not in another, and one can be missed if it's weakly localised, above all in a gap, or if it lies mostly on a displaced neighbour. Under 1,000 cm⁻¹ HSE06's values, which come from its forces, are now and then rough. ", "definitions": "A local mode here lies outside the perfect crystal's phonon bands (over 1% above their top, or in a gap and 2.5% clear of them), and has at least 30% of its kinetic energy on the light atoms and their neighbours. The defect's other atoms may have modes of their own, which are given apart, and only where they were calculated and lie over 2% above the bands. The point group is that of the atoms within about 3 Å of the defect, to 0.05 Å. Modes that it makes degenerate are given as one, at their mean, since the cell's shape and its k-points can split them, and can lower the point group too. Wavenumbers are harmonic unless they're called anharmonic, and are for each element's commonest isotope. Whether a mode shows in infrared absorption or Raman scattering isn't calculated. A light atom's force constants and own wavenumbers are with every other atom held, along its three principal axes, and aren't lines of a spectrum. Its quartiles are those of the wavenumbers among which its kinetic energy along that axis is shared once all atoms move. Inside the host's bands these are rough, since they rest mostly on the perfect crystal's force constants, and are no sharp lines. A small v is a vacancy.", "structure_in_r²SCAN": {"shape": "One N lies on a 4-fold site of As, with 1 Be at 1.78 Å and 3 Ga at 2.08 Å. One Be lies 0.58 Å from a 4-fold site of Ga, with 1 N at 1.78 Å and 3 As at 2.45 Å. Those two atoms are 1.78 Å apart.", "point_group": "C3v", "atoms_Å": {"N#1": "0.000 0.000 0.000", "Be#2": "-1.028 -1.028 -1.028", "Ga#3": "1.220 -1.161 1.220", "Ga#4": "-1.161 1.220 1.220", "Ga#5": "1.220 1.220 -1.160", "As#6": "-0.025 -2.608 -2.608", "As#7": "-2.608 -2.608 -0.026", "As#8": "-2.608 -0.026 -2.608"}, "largest_force_left_eV/Å": 0.005}, "electrons_in_r²SCAN": {"net_spin_μB": 0, "least_gap_within_one_spin_at_the_k_point_eV": 1.36, "energies_of_other_net_spins_above_it_unrelaxed_with_64_sites_and_one_k_point_eV": {"2 μB": 1.42}}, "top_of_the_host's_phonon_bands_in_r²SCAN": "285 cm⁻¹, from the force constants of a perfect cell of 216 sites. Those lack the long-range field of the longest longitudinal optical waves, which may lie higher, or in a gap. Without that field a gap among the optical bands can also close, and a mode in it then isn't listed.", "local_modes": [{"r²SCAN_wavenumber_cm⁻¹": 531, "degeneracy": 1, "lies": "86% above the host's phonon bands", "motion": "It's shared by N#1 and Be#2.", "shares_of_its_kinetic_energy": {"N#1": 0.58, "Be#2": 0.41}, "moves_for_a_longest_of_1": {"N#1": "0.55 0.55 0.55", "Be#2": "-0.58 -0.58 -0.58"}, "changes_of_bonds_with_those_moves": {"N#1–Be#2": 1.96, "Be#2–As#6": -0.51, "Be#2–As#8": -0.51, "Be#2–As#7": -0.51, "N#1–Ga#5": -0.34, "N#1–Ga#4": -0.34, "N#1–Ga#3": -0.34}, "direction_of_N#1's_move": "0° from a ⟨111⟩ direction", "isotopes_in_r²SCAN": [{"change": "¹⁵N in place of ¹⁴N at N#1", "wavenumber_cm⁻¹": 520, "shift_cm⁻¹": -10.1}], "by_method_with_64_sites_and_one_k_point_cm⁻¹": {"r²SCAN": 541, "HSE06": 551, "PBEsol": 564, "RPBE": 578}, "methods'_range_as_%_of_their_mean": 6.7}, {"r²SCAN_wavenumber_cm⁻¹": 474, "degeneracy": 2, "split_in_this_cell_into_cm⁻¹": [474, 474], "lies": "66% above the host's phonon bands", "motion": "It's shared by N#1 and Be#2.", "shares_of_its_kinetic_energy": {"N#1": 0.75, "Be#2": 0.22}, "isotopes_in_r²SCAN": [{"change": "¹⁵N in place of ¹⁴N at N#1", "wavenumber_cm⁻¹": 463, "shift_cm⁻¹": -11.7}], "by_method_with_64_sites_and_one_k_point_cm⁻¹": {"r²SCAN": 480, "HSE06": 488, "PBEsol": 468, "RPBE": 473}, "methods'_range_as_%_of_their_mean": 4.2}, {"r²SCAN_wavenumber_cm⁻¹": 377, "degeneracy": 1, "lies": "32% above the host's phonon bands", "shares_of_its_kinetic_energy": {"Be#2": 0.51, "N#1": 0.34, "Ga#3": 0.03, "Ga#4": 0.03, "Ga#5": 0.03}, "moves_for_a_longest_of_1": {"N#1": "0.38 0.38 0.38", "Be#2": "0.58 0.58 0.58", "Ga#3": "-0.07 0.01 -0.07", "Ga#4": "0.01 -0.07 -0.07", "Ga#5": "-0.07 -0.07 0.01", "As#6": "-0.01 -0.04 -0.04", "As#7": "-0.04 -0.04 -0.01", "As#8": "-0.04 -0.01 -0.04"}, "changes_of_bonds_with_those_moves": {"N#1–Be#2": -0.34, "Be#2–As#6": 0.55, "Be#2–As#8": 0.55, "Be#2–As#7": 0.55, "N#1–Ga#5": -0.32, "N#1–Ga#4": -0.32, "N#1–Ga#3": -0.32}, "direction_of_Be#2's_move": "0° from a ⟨111⟩ direction", "isotopes_in_r²SCAN": [{"change": "¹⁵N in place of ¹⁴N at N#1", "wavenumber_cm⁻¹": 372, "shift_cm⁻¹": -4.7}], "by_method_with_64_sites_and_one_k_point_cm⁻¹": {"r²SCAN": 385, "HSE06": 388, "PBEsol": 376, "RPBE": 379}, "methods'_range_as_%_of_their_mean": 3.2}, {"r²SCAN_wavenumber_cm⁻¹": 353, "degeneracy": 2, "split_in_this_cell_into_cm⁻¹": [353, 353], "lies": "24% above the host's phonon bands", "shares_of_its_kinetic_energy": {"Be#2": 0.71, "N#1": 0.19}, "isotopes_in_r²SCAN": [{"change": "¹⁵N in place of ¹⁴N at N#1", "wavenumber_cm⁻¹": 351, "shift_cm⁻¹": -2.5}]}], "light_atoms_in_r²SCAN": [{"atom": "Be#2", "neighbours_Å": {"N#1": 1.781, "As#6": 2.449, "As#8": 2.449, "As#7": 2.449}, "principal_axes": [{"axis": "-0.58 -0.58 -0.58", "force_constant_eV/Å²": 6.29, "own_wavenumber_cm⁻¹": 436, "quartiles_cm⁻¹": [380, 380, 530]}, {"axis": "-0.82 0.42 0.40", "force_constant_eV/Å²": 4.66, "own_wavenumber_cm⁻¹": 375, "quartiles_cm⁻¹": [350, 350, 350]}, {"axis": "-0.01 -0.70 0.71", "force_constant_eV/Å²": 4.66, "own_wavenumber_cm⁻¹": 375, "quartiles_cm⁻¹": [350, 350, 350]}]}, {"atom": "N#1", "neighbours_Å": {"Be#2": 1.781, "Ga#5": 2.079, "Ga#4": 2.079, "Ga#3": 2.079}, "principal_axes": [{"axis": "-0.57 -0.58 -0.58", "force_constant_eV/Å²": 11.1, "own_wavenumber_cm⁻¹": 464, "quartiles_cm⁻¹": [380, 530, 530]}, {"axis": "-0.19 -0.59 0.78", "force_constant_eV/Å²": 9.98, "own_wavenumber_cm⁻¹": 440, "quartiles_cm⁻¹": [350, 470, 470]}, {"axis": "-0.80 0.56 0.23", "force_constant_eV/Å²": 9.97, "own_wavenumber_cm⁻¹": 440, "quartiles_cm⁻¹": [350, 470, 470]}]}], "bonds_by_method_with_64_sites_and_one_k_point_Å": {"N#1–Be#2": {"r²SCAN": 1.776, "HSE06": 1.777, "PBEsol": 1.768, "RPBE": 1.764}}, "host_crystal": {"primitive_cell_Å": ["2.8340 -2.8341 0.0000", "-2.8340 0.0000 -2.8340", "2.8340 2.8341 0.0000"], "supercell_matrices": {"64 sites": [[2, 4, 2], [2, 0, 2], [2, 0, -2]]}}, "run_times": ["r²SCAN relaxation, force constants and local modes, in VASP, in the small cell, on a 2×2×2 k-mesh (64 atoms): 5,855 s on 32 vCPUs (Intel Xeon).", "r²SCAN relaxation and displacements, in VASP, in the small cell (64 atoms): 2,123 s on 16 vCPUs (AMD EPYC).", "HSE06 relaxation and displacements, in VASP, in the small cell (64 atoms): 2,972 s on 32 vCPUs (AMD EPYC).", "PBEsol relaxation and displacements, in VASP, in the small cell (64 atoms): 393 s on 16 vCPUs (Intel Xeon).", "RPBE relaxation and displacements, in VASP, in the small cell (64 atoms): 433 s on 16 vCPUs (Intel Xeon).", "r²SCAN single point at another spin, in VASP, in the small cell (64 atoms): 155 s on 32 vCPUs (AMD EPYC)."]}